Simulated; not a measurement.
{"material": "Pm-3n Nb₃Sn(100) on P2₁/c Ca₃WO₆(010)", "family": "metals on semiconductors and insulators", "design": {"substrate": "Ca3WO6", "film": "Nb3Sn", "fit": 1}, "method": "One abrupt interface between two stoichiometric slabs in vacuum, at 0 K, with the film strained to the substrate. Indices are on the axes of each space group's standard setting. Each crystal was relaxed beforehand in r²SCAN+rVV10 in VASP. The learned potential PET-MAD ranked its faces and endings, and with D3 chose the arrangement, and but for magnetic metals and some other magnets set the film's thinning and inner displacements and each slab's far face, which DFT holds as they are. r²SCAN+rVV10 in our DFT code (PAW, 480 eV, dipole correction) relaxed up to 6 Å on each side of the interface, and the same atoms of each slab alone, for up to three pairs of endings. The values are those of the pair with the highest work of separation less the cost of its two cuts, which is the potential's less what the bare slabs gain in DFT. Band edges are those of the unstrained bulk crystals in HSE06, plus any spin–orbit shift from r²SCAN in VASP, lined up by the atoms' potentials in each slab's middle, and followed to the interface along any field there.", "check_against_measurements": {"summary": "The barriers were compared with published measurements on 249 pairs, whatever face was measured and with a pair's two barriers related by its measured gap, and were 0.45 eV off for electrons and 0.53 for holes (root mean square), with the largest misses on wide gaps. Their differences between two substrates under one metal beat predicting none, though for electrons only narrowly without the gaps of over 5 eV, but those between two metals on one substrate didn't: they were 0.44 eV off against 0.38, though 70% of those measured at 0.2 eV or more had the right sign. The works were compared with those of 62 pairs, mostly from liquid drops on ceramics or glass and then raised by 28% (the median by which the solid metals' calculated surface energies exceed their liquids' measured surface tensions), and were 0.76 J/m² too high on average, most of all on nitrides, SiC and diamond, and their differences were worse than predicting none (1.04 against 0.54 J/m²). The dipole is unchecked. Where two metals' barriers were calculated to differ by 0.65 eV or more, the measured difference was typically a third of that, so a ranking of metals is the calculation's, and may not hold in real contacts. The 25 electron barriers that were calculated at 0.6 eV or less, with 1.5 eV or more for holes, were 0.5 eV too low on average. About a fifth of the library was added after this comparison: most of its magnets, ordered alloys and semimetals, every crystal of over 24 atoms, and those with Pr, Nd or a noble gas. Eleven electron barriers with those metals, seven of them Cr's, were then 0.77 eV off, or 0.43 without Cr on BN, which was 2.2 eV too low. Three more were stopped unfinished.", "properties": {"electron barrier": {"bar": "missed, with an error in a change of substrate of 0.63 eV, against a bar of 0.40 and 1.31 for predicting no change", "least_change_taken_as_resolved": "0.65 eV"}, "hole barrier": {"bar": "missed, with an error in a change of substrate of 0.80 eV, against a bar of 0.40 and 1.71 for predicting no change", "least_change_taken_as_resolved": "0.8 eV"}}, "failed": {"a barrier's change between two metals on one substrate": "an error of 0.44 eV, against a bar of 0.40 and 0.38 for predicting no change", "work of separation": "an error in a change of 1.04 J/m², against a bar of 0.45 and 0.54 for predicting no change"}}, "known_limit": "Against measurements of liquid metals on crystals with a gap, this method's works of separation did worse than predicting no change. They are those of ideal, clean faces, and can be many times the measured ones, above all on diamond, SiC and nitrides.", "warnings": ["Nothing tests how far the two crystals would react in time, or whether this interface could be grown. Other faces, endings or oxygen contents can give very different values."], "substrate": {"formula": "Ca3WO6", "space_group": "P2_1/c", "lattice_lengths_A": [5.518, 5.811, 9.664], "face": "(010)", "cells_in_the_ending": 1, "outer_planes_before_relaxing": "O₂, CaO at 1.0 Å, CaW at 1.3 Å, CaO at 1.6 Å", "on_the_relaxed_bare_face": "each element's outermost atom lies at a depth of 0.0 Å for O, 0.7 Å for Ca and 1.2 Å for W", "hse06_gap_eV": 4.62, "r2scan_rvv10_gap_without_spin_orbit_coupling_eV": 3.63, "spin_orbit_coupling_included": true, "bare_ionisation_energy_eV": 7.36, "bare_electron_affinity_eV": 2.74}, "film": {"formula": "Nb3Sn", "space_group": "Pm-3n", "lattice_lengths_A": [5.291, 5.291, 5.291], "face": "(100)", "cells_in_the_ending": 1, "outer_planes_before_relaxing": "Nb, Nb₂Sn at 1.3 Å, Nb at 2.6 Å", "on_the_relaxed_bare_face": "each element's outermost atom lies at a depth of 0.0 Å for Nb and 1.0 Å for Sn", "note": "The lattice lengths are the unstrained crystal's, and the bare levels the strained film's.", "bare_work_function_eV": 3.7}, "fit": "3 cells of Nb₃Sn(100) on 2 of Ca₃WO₆(010), with [010] along [100], in 87.9 Å² and 200 atoms; the film is strained by +4.3% and +0.4% in the plane and −1.6% along its normal", "values": {"electron_barrier_eV": 0.46, "hole_barrier_eV": 4.16, "work_of_separation_J_per_m2": 1.94, "shortest_distance_across_A": 2.1, "interface_dipole_eV": 0.5}, "standard_errors": {}, "definitions": {"electron_barrier_eV": "The substrate's conduction edge less the Fermi level.", "hole_barrier_eV": "The Fermi level less the substrate's valence edge.", "work_of_separation_J_per_m2": "The energy to part the interface into two relaxed slabs, with the film still strained.", "shortest_distance_across_A": "The shortest distance between an atom of the substrate and one of the film.", "interface_dipole_eV": "How far joining raises the film's levels against the substrate's, from where a common vacuum level puts them."}, "search": ["the learned potential PET-MAD, with D3's dispersion, relaxed 32 placings of 4 pairs of endings, and has a work of separation of 2.11 J/m² for this one", "Ca₃WO₆ ends, before relaxing and in one cell of its face, in O₂, CaO at 1.0 Å, CaW at 1.3 Å, CaO at 1.6 Å", "Nb₃Sn ends, before relaxing and in one cell of its face, in Nb, Nb₂Sn at 1.3 Å, Nb at 2.6 Å"], "other_endings": ["in the same DFT with Nb₃Sn ending in Nb₂Sn, Nb at 1.3 Å, Nb₂Sn at 2.6 Å, which ranks 0.15 J/m² behind: electron barrier 0.31 eV, hole barrier 4.31 eV, dipole +1.22 eV and work of separation 1.81 J/m², with a bare work function of 4.27 eV for Nb₃Sn and Nb–O nearest across (its joined cell's furthest atom, of O, moved 0.54 Å; less sure, for charge in r²SCAN's own bands)", "in the same DFT with Ca₃WO₆ ending in O, O at 0.6 Å, CaO at 1.3 Å, CaW at 1.6 Å (the cut goes through a plane of O₂, and leaves it partly filled, with O), which ranks 0.19 J/m² behind: electron barrier 0.44 eV, hole barrier 4.18 eV, dipole +0.46 eV and work of separation 1.80 J/m², with a bare ionisation energy of 7.42 eV for Ca₃WO₆ and Nb–O nearest across (its joined cell's furthest atom, of Nb, moved 0.77 Å)"], "bonding": "shortest distance across 2.10 Å (Nb–O, the film's atom first); contacts within 1.17 times their covalent radii and 0.7 Å of both atoms' shortest: Nb–O 13.6 per nm² at 2.10–2.34 Å, Nb–W 3.4 per nm² at 2.53–2.98 Å, Sn–Ca 2.3 per nm² at 3.38–3.44 Å, Nb–Ca 1.1 per nm² at 3.58 Å", "structure": {"cell_A": [[5.518, 0.0, 0.0], [-0.098, 15.934, 0.0], [0.0, 0.0, 46.08]], "symbols": "O O Ca O Ca W O Ca O O O O Ca O Ca W O Ca O O O O Ca O Ca W O Ca O O O O Ca O Ca W O Ca O O O O Ca O Ca W O Ca O O O O Ca O Ca W O Ca O O O O Ca O Ca W O Ca O O O O Ca O Ca W O Ca O O O O Ca O Ca W O Ca O O O O Ca O Ca W O Ca O O O O Ca O Ca W O Ca O O O O Ca O Ca W O Ca O O O O Ca O Ca W O Ca O O O O Ca O Ca W O Ca O O Nb Nb Sn Nb Nb Nb Sn Nb Nb Nb Sn Nb Nb Nb Sn Nb Nb Nb Sn Nb Nb Nb Sn Nb Nb Nb Sn Nb Nb Nb Sn Nb Nb Nb Sn Nb Nb Nb Sn Nb Nb Nb Sn Nb Nb Nb Sn Nb Nb Nb Sn Nb Nb Nb Sn Nb Nb Nb Sn Nb", "substrate_atoms": 140, "positions_from_the_learned_potential_A": [[0.61, 3.94, 7.03], [1.23, 0.2, 7.12], [0.15, 5.95, 7.75], [3.31, 1.77, 7.57], [2.67, 3.96, 7.71], [2.68, 0.15, 8.21], [2.41, 6.21, 8.19], [-0.0, 2.08, 8.02], [4.42, 7.69, 8.74], [4.51, 4.57, 9.31], [1.94, 0.57, 9.8], [1.61, 3.69, 9.82], [2.81, 5.79, 10.54], [4.9, 2.21, 10.45], [5.45, 0.04, 10.84], [-0.0, 3.99, 10.79], [0.58, 5.82, 11.11], [2.71, 2.2, 11.26], [3.95, 4.34, 11.9], [3.63, 7.4, 12.14], [0.9, 3.42, 12.44], [1.19, 0.4, 12.73], [5.39, 6.02, 13.4], [3.39, 1.79, 13.43], [2.73, 3.98, 13.74], [2.76, 0.0, 13.74], [2.08, 6.17, 14.06], [0.08, 1.94, 14.09], [4.28, 7.56, 14.76], [4.57, 4.55, 15.05], [1.84, 0.57, 15.35], [1.55, 3.58, 15.63], [2.81, 5.93, 16.3], [4.87, 2.19, 16.34], [0.0, 0.0, 16.65], [-0.02, 3.98, 16.65], [0.6, 5.78, 16.96], [2.65, 2.04, 17.0], [3.92, 4.39, 17.67], [3.63, 7.4, 17.95], [0.9, 3.42, 18.25], [1.19, 0.4, 18.54], [5.39, 6.02, 19.21], [3.39, 1.79, 19.24], [2.73, 3.98, 19.56], [2.76, 0.0, 19.56], [2.08, 6.17, 19.87], [0.08, 1.94, 19.9], [4.28, 7.56, 20.57], [4.57, 4.55, 20.86], [1.84, 0.52, 21.21], [1.49, 3.48, 21.38], [2.88, 6.13, 22.24], [4.87, 2.16, 22.22], [5.4, 15.89, 22.44], [-0.02, 4.01, 22.4], [0.62, 5.78, 22.72], [2.67, 2.07, 22.76], [3.96, 4.35, 23.51], [3.82, 7.74, 23.85], [1.0, 3.44, 23.98], [0.75, 0.29, 24.56], [-0.02, 6.11, 24.94], [3.18, 1.62, 25.2], [2.67, 3.91, 25.38], [2.25, 15.65, 25.34], [2.24, 6.14, 25.54], [5.41, 2.2, 25.41], [4.53, 7.65, 26.43], [4.57, 4.44, 26.49], [0.56, 11.9, 7.03], [1.18, 8.17, 7.12], [0.1, 13.92, 7.75], [3.26, 9.74, 7.57], [2.62, 11.93, 7.71], [2.63, 8.12, 8.21], [2.37, 14.18, 8.19], [-0.05, 10.05, 8.02], [4.37, 15.66, 8.74], [4.46, 12.54, 9.31], [1.89, 8.54, 9.8], [1.56, 11.65, 9.82], [2.77, 13.76, 10.54], [4.85, 10.18, 10.45], [5.4, 8.01, 10.84], [-0.05, 11.96, 10.79], [0.53, 13.78, 11.11], [2.66, 10.16, 11.26], [3.9, 12.31, 11.9], [3.58, 15.37, 12.14], [0.85, 11.38, 12.44], [1.14, 8.37, 12.73], [5.34, 13.99, 13.4], [3.34, 9.76, 13.43], [2.69, 11.95, 13.74], [2.71, 7.97, 13.74], [2.03, 14.14, 14.06], [0.03, 9.91, 14.09], [4.23, 15.53, 14.76], [4.52, 12.52, 15.05], [1.79, 8.53, 15.35], [1.5, 11.55, 15.63], [2.77, 13.89, 16.3], [4.82, 10.16, 16.34], [-0.05, 7.97, 16.65], [-0.07, 11.95, 16.65], [0.55, 13.75, 16.96], [2.61, 10.01, 17.0], [3.87, 12.35, 17.67], [3.58, 15.37, 17.95], [0.85, 11.38, 18.25], [1.14, 8.37, 18.54], [5.34, 13.99, 19.21], [3.34, 9.76, 19.24], [2.69, 11.95, 19.56], [2.71, 7.97, 19.56], [2.03, 14.14, 19.87], [0.03, 9.91, 19.9], [4.23, 15.53, 20.57], [4.52, 12.52, 20.86], [1.83, 8.53, 21.2], [1.49, 11.54, 21.48], [2.74, 13.91, 22.01], [4.78, 10.16, 22.12], [0.0, 7.99, 22.44], [5.42, 11.92, 22.42], [0.63, 13.7, 22.9], [2.66, 9.85, 22.93], [3.83, 12.42, 23.42], [3.38, 15.3, 23.79], [0.69, 11.27, 24.06], [1.25, 8.31, 24.44], [5.0, 13.95, 24.91], [3.15, 10.09, 25.34], [2.3, 12.36, 25.0], [2.69, 8.1, 25.72], [1.44, 14.14, 26.18], [5.44, 9.69, 25.44], [3.88, 15.16, 26.46], [4.04, 12.55, 26.48], [4.56, 8.63, 38.72], [1.92, 8.64, 38.71], [0.5, 5.98, 39.05], [3.26, 5.98, 37.74], [0.49, 7.34, 36.39], [0.51, 4.63, 36.38], [3.24, 8.64, 36.22], [3.26, 5.98, 35.02], [4.63, 8.64, 33.72], [1.85, 8.65, 33.72], [0.5, 5.99, 33.72], [3.26, 6.0, 32.48], [0.51, 7.37, 31.18], [0.58, 4.62, 31.18], [3.27, 8.66, 31.13], [3.34, 5.99, 29.9], [4.53, 8.53, 28.4], [1.87, 8.6, 28.55], [0.65, 6.01, 28.64], [3.34, 6.07, 27.34], [4.59, 3.31, 38.72], [1.95, 3.32, 38.71], [0.53, 0.67, 39.05], [3.29, 0.67, 37.74], [0.52, 2.03, 36.39], [0.44, 15.25, 36.38], [3.28, 3.33, 36.22], [3.29, 0.67, 35.02], [4.67, 3.33, 33.72], [1.88, 3.34, 33.72], [0.53, 0.68, 33.72], [3.27, 0.63, 32.4], [0.57, 2.02, 31.11], [0.43, 15.25, 31.07], [3.36, 3.32, 31.18], [3.19, 0.67, 29.84], [4.56, 3.52, 28.39], [1.85, 3.36, 28.8], [0.45, 0.77, 28.44], [3.19, 1.05, 27.34], [4.53, 13.94, 38.72], [1.88, 13.95, 38.71], [0.47, 11.29, 39.05], [3.22, 11.29, 37.74], [0.45, 12.65, 36.39], [0.48, 9.94, 36.38], [3.21, 13.95, 36.22], [3.22, 11.3, 35.02], [4.6, 13.95, 33.72], [1.82, 13.96, 33.72], [0.47, 11.3, 33.72], [3.21, 11.32, 32.41], [0.43, 12.64, 31.06], [0.5, 9.96, 31.11], [3.19, 13.94, 31.04], [3.18, 11.29, 29.79], [4.19, 13.86, 28.1], [1.65, 13.98, 28.44], [0.44, 11.23, 28.44], [3.13, 10.79, 27.29]], "relaxed_positions_A": [[0.61, 3.94, 7.03], [1.23, 0.2, 7.12], [0.15, 5.95, 7.75], [3.31, 1.77, 7.57], [2.67, 3.96, 7.71], [2.68, 0.15, 8.21], [2.41, 6.21, 8.19], [-0.0, 2.08, 8.02], [4.42, 7.69, 8.74], [4.51, 4.57, 9.31], [1.94, 0.57, 9.8], [1.61, 3.69, 9.82], [2.81, 5.79, 10.54], [4.9, 2.21, 10.45], [5.45, 0.04, 10.84], [-0.0, 3.99, 10.79], [0.58, 5.82, 11.11], [2.71, 2.2, 11.26], [3.95, 4.34, 11.9], [3.63, 7.4, 12.14], [0.9, 3.42, 12.44], [1.19, 0.4, 12.73], [5.39, 6.02, 13.4], [3.39, 1.79, 13.43], [2.73, 3.98, 13.74], [2.76, 0.0, 13.74], [2.08, 6.17, 14.06], [0.08, 1.94, 14.09], [4.28, 7.56, 14.76], [4.57, 4.55, 15.05], [1.84, 0.57, 15.35], [1.55, 3.58, 15.63], [2.81, 5.93, 16.3], [4.87, 2.19, 16.34], [0.0, 0.0, 16.65], [-0.02, 3.98, 16.65], [0.6, 5.78, 16.96], [2.65, 2.04, 17.0], [3.92, 4.39, 17.67], [3.63, 7.4, 17.95], [0.9, 3.42, 18.25], [1.19, 0.4, 18.54], [5.39, 6.02, 19.21], [3.39, 1.79, 19.24], [2.73, 3.98, 19.56], [2.76, 0.0, 19.56], [2.08, 6.17, 19.87], [0.08, 1.94, 19.9], [4.28, 7.56, 20.57], [4.57, 4.55, 20.86], [1.84, 0.52, 21.18], [1.49, 3.48, 21.37], [2.88, 6.11, 22.3], [4.87, 2.14, 22.18], [5.38, 15.89, 22.46], [-0.02, 3.98, 22.42], [0.61, 5.76, 22.75], [2.68, 2.06, 22.8], [3.92, 4.29, 23.47], [3.79, 7.76, 23.81], [0.97, 3.42, 23.99], [0.74, 0.28, 24.53], [0.03, 6.12, 25.04], [3.23, 1.61, 25.13], [2.69, 3.89, 25.39], [2.23, 15.65, 25.34], [2.33, 6.15, 25.51], [5.41, 2.15, 25.49], [4.52, 7.67, 26.41], [4.57, 4.44, 26.5], [0.56, 11.9, 7.03], [1.18, 8.17, 7.12], [0.1, 13.92, 7.75], [3.26, 9.74, 7.57], [2.62, 11.93, 7.71], [2.63, 8.12, 8.21], [2.37, 14.18, 8.19], [-0.05, 10.05, 8.02], [4.37, 15.66, 8.74], [4.46, 12.54, 9.31], [1.89, 8.54, 9.8], [1.56, 11.65, 9.82], [2.77, 13.76, 10.54], [4.85, 10.18, 10.45], [5.4, 8.01, 10.84], [-0.05, 11.96, 10.79], [0.53, 13.78, 11.11], [2.66, 10.16, 11.26], [3.9, 12.31, 11.9], [3.58, 15.37, 12.14], [0.85, 11.38, 12.44], [1.14, 8.37, 12.73], [5.34, 13.99, 13.4], [3.34, 9.76, 13.43], [2.69, 11.95, 13.74], [2.71, 7.97, 13.74], [2.03, 14.14, 14.06], [0.03, 9.91, 14.09], [4.23, 15.53, 14.76], [4.52, 12.52, 15.05], [1.79, 8.53, 15.35], [1.5, 11.55, 15.63], [2.77, 13.89, 16.3], [4.82, 10.16, 16.34], [-0.05, 7.97, 16.65], [-0.07, 11.95, 16.65], [0.55, 13.75, 16.96], [2.61, 10.01, 17.0], [3.87, 12.35, 17.67], [3.58, 15.37, 17.95], [0.85, 11.38, 18.25], [1.14, 8.37, 18.54], [5.34, 13.99, 19.21], [3.34, 9.76, 19.24], [2.69, 11.95, 19.56], [2.71, 7.97, 19.56], [2.03, 14.14, 19.87], [0.03, 9.91, 19.9], [4.23, 15.53, 20.57], [4.52, 12.52, 20.86], [1.81, 8.54, 21.17], [1.49, 11.54, 21.45], [2.74, 13.88, 22.02], [4.78, 10.15, 22.1], [0.01, 7.98, 22.47], [5.43, 11.9, 22.43], [0.64, 13.67, 22.92], [2.67, 9.82, 22.96], [3.84, 12.38, 23.42], [3.37, 15.28, 23.78], [0.73, 11.21, 24.02], [1.25, 8.3, 24.43], [4.97, 14.0, 24.94], [3.2, 10.07, 25.32], [2.29, 12.39, 24.98], [2.7, 8.12, 25.73], [1.4, 14.13, 26.14], [5.46, 9.69, 25.49], [3.88, 15.2, 26.49], [3.98, 12.6, 26.5], [4.46, 8.61, 38.77], [1.81, 8.62, 38.76], [0.4, 5.96, 39.1], [3.15, 5.97, 37.79], [0.38, 7.33, 36.43], [0.41, 4.61, 36.43], [3.14, 8.62, 36.27], [3.15, 5.97, 35.07], [4.53, 8.62, 33.77], [1.75, 8.63, 33.77], [0.4, 5.97, 33.77], [3.15, 6.0, 32.52], [0.39, 7.36, 31.25], [0.48, 4.62, 31.23], [3.15, 8.65, 31.15], [3.28, 5.97, 29.95], [4.47, 8.55, 28.45], [1.79, 8.61, 28.52], [0.6, 6.01, 28.71], [3.28, 6.07, 27.38], [4.49, 3.3, 38.77], [1.85, 3.31, 38.76], [0.43, 0.65, 39.1], [3.19, 0.66, 37.79], [0.42, 2.02, 36.43], [0.34, 15.23, 36.43], [3.17, 3.31, 36.27], [3.19, 0.66, 35.07], [4.57, 3.31, 33.77], [1.78, 3.32, 33.77], [0.43, 0.66, 33.77], [3.16, 0.63, 32.48], [0.45, 2.01, 31.19], [0.37, 15.24, 31.13], [3.26, 3.32, 31.23], [3.06, 0.69, 29.91], [4.41, 3.52, 28.4], [1.78, 3.34, 28.81], [0.35, 0.77, 28.54], [3.12, 1.0, 27.37], [4.43, 13.92, 38.77], [1.78, 13.93, 38.76], [0.36, 11.27, 39.1], [3.12, 11.28, 37.79], [0.35, 12.64, 36.43], [0.37, 9.92, 36.43], [3.11, 13.94, 36.27], [3.12, 11.28, 35.07], [4.5, 13.93, 33.77], [1.72, 13.95, 33.77], [0.37, 11.28, 33.77], [3.11, 11.29, 32.46], [0.35, 12.63, 31.12], [0.37, 9.96, 31.15], [3.11, 13.94, 31.07], [3.13, 11.29, 29.83], [4.26, 13.87, 28.16], [1.54, 14.04, 28.48], [0.41, 11.24, 28.52], [3.14, 10.82, 27.28]], "largest_force_eV_per_A": 0.037}, "run_times": ["structure search with the learned potential PET-MAD and D3 (200 atoms): 413 s on 16 vCPUs (AMD EPYC).", "r²SCAN+rVV10 potentials and edges of a bulk crystal in our DFT code (20 atoms): 10 s on 16 vCPUs (Intel Xeon).", "HSE06 band edges of a bulk crystal in our DFT code (20 atoms): 14 s on 60 vCPUs (Intel Xeon).", "r²SCAN+rVV10 relaxation of a slab in our DFT code, 7 runs (60 to 200 atoms): 173 to 3,033 s each on 16 vCPUs (AMD EPYC, Intel Xeon).", "r²SCAN+rVV10 single point of a slab in our DFT code, 3 runs (200 atoms): 285 to 409 s each on 60 vCPUs (Intel Xeon).", "r²SCAN+rVV10 single point of a slab in our DFT code, 4 runs (60 to 140 atoms): 62 to 162 s each on 16 vCPUs (AMD EPYC, Intel Xeon)."]}